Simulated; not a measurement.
{"formula": "Au(AsF6)2", "space_group": "P-1", "property": "magnetic ordering temperature, exchange couplings and magnons", "method": {"name": "r²SCAN+rVV10 fit to collinear orders' energies, with a classical Monte Carlo", "program": "The DFT code and UppASD 6.0.2", "known_error": "On insulators in our tests, it came within a quarter of the measured ordering temperature for 8 of 17, and was mostly too high."}, "notes": ["These values belong to the calculated collinear order, which may well not be the real one, and another order would have others.", "The couplings are from the energies of collinear orders, with the relaxed crystal held. 14 runs were made, in cells of up to 30 atoms. The k-meshes have 24 to 36 points.", "The Curie–Weiss temperature is much rougher than an ordering temperature, and can have the wrong sign where couplings compete.", "A coupling's neighbours are the number of such pairs that an atom of its first site has, on average.", "With the same couplings, quantum spins S would have mean-field and Curie–Weiss temperatures (S + 1)/S times as large as these classical ones.", "The values leave out spin–orbit coupling.", "The remaining notes are on the crystal's structure and ground state.", "Without a U, the gap in r²SCAN+rVV10 of a compound with moments on an open d shell can be several times too narrow.", "With spin–orbit coupling a gap in r²SCAN+rVV10 is usually too narrow, so it needn't be nearer the real one than the gap without.", "r²SCAN+rVV10 can choose the wrong magnetic order, or give one to a crystal that really has none."], "caution": "Some of these results are doubtful; see the notes after them.", "structure": {"cell": {"a": 5.063, "b": 5.093, "c": 8.303, "alpha": 76.29, "beta": 88.09, "gamma": 69.66}, "sites": [["Au", "1a", 0, 0, 0], ["As", "2i", 0.2457, 0.5325, 0.7307], ["F", "2i", 0.103, 0.2685, 0.2621], ["F", "2i", 0.1764, 0.2999, 0.6371], ["F", "2i", 0.2129, 0.2997, 0.9349], ["F", "2i", 0.2948, 0.7603, 0.5586], ["F", "2i", 0.3173, 0.744, 0.8645], ["F", "2i", 0.4003, 0.6683, 0.2375]], "relaxed_in": "r²SCAN+rVV10", "starting_structure": "a guess, made by putting other elements into another crystal's structure, and relaxing or resizing it with learned potentials"}, "values": {"neel_temperature_K": null, "mean_field_temperature_K": null, "curie_weiss_temperature_K": -1.5, "model_keeps_the_order": null, "magnon_bandwidth_meV": null, "mean_spins_with_what_they_induce_μB": {"Au": 1.0}, "chief_couplings": [{"pair": "Au–Au", "distance_Å": 5.06, "neighbours": 2, "spins": "opposed", "J_meV": 0.01}, {"pair": "Au–Au", "distance_Å": 5.09, "neighbours": 2, "spins": "opposed", "J_meV": -0.28}, {"pair": "Au–Au", "distance_Å": 5.8, "neighbours": 2, "spins": "parallel", "J_meV": 0.07}, {"pair": "Au–Au", "distance_Å": 9.24, "neighbours": 2, "spins": "parallel", "J_meV": 0.0}]}, "ground_state": {"method": "r²SCAN+rVV10", "program": "dft", "energy_above_hull_meV_per_atom": 0, "magnetic_order": "antiferromagnetic"}, "notes_on_the_results": {"notes": ["They are fitted to E = −Σ J e·e over pairs of unit vectors, so a positive J favours parallel spins. There are 6 couplings, out to 9.2 Å, which take in those of longer bonds. Of the couplings, 2 are too small to tell from none, and taken as none. The fit has no separate term for one bond within that reach. The fit misses the energies by 0.00 meV per spin, where those energies span 0.70 meV per spin.", "All of one atom's couplings add up to: Au +0.69 meV. In such a sum each counts as positive where it favours this order. In the model, parallel spins lie 0.54 meV per spin above this order, with the structure held.", "Cooled in UppASD, the model ends in another collinear order, under 0.01 meV per spin below this order. That gain is 1.1% of the cooled state's energy. In that state the Au–Au pairs at 9.24 Å that are parallel in this order have a mean cosine of −1.00. The gain is under twice what the fit misses its own energies by, so it doesn't show which state is really lower.", "In a classical Monte Carlo (UppASD) the cooled state orders at 1.1 K, against 2.7 K in mean field. Since that state isn't the collinear order that was calculated, neither of its temperatures is given as a value. In one direction its order has next to no stiffness, since its layers or chains are hardly coupled or since couplings cancel, and a lone layer or chain of such spins never quite orders. So the Monte Carlo's figure is only an estimate: the temperature at which the order spreads across the finite sample that was simulated, or across one of its layers. Whether and where the real crystal orders would depend on its anisotropy and on quantum fluctuations, which are left out.", "The remaining notes are on the crystal's structure and ground state.", "The ground state's band edges weren't searched for again with spin–orbit coupling, so its gap with that may be too wide."]}, "run_times": {"this_property": ["r²SCAN+rVV10 single point, 14 runs (30 atoms, spin-polarised): from 7 s (24 k-points) to 16 s (30 k-points) on 16 vCPUs (AMD EPYC), summing to 2.8 min.", "UppASD, classical Heisenberg Monte Carlo temperature scan with the model's ground state (2 spins and 8 couplings per cell, supercells of some thousands of spins): 49 s on 16 vCPUs (Intel Xeon).", "Together these used 57 vCPU-minutes."]}}